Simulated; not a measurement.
{"series": "The cleavage of fcc crystals on (1 1 1), with Bi on their sites, 1 in 4 cells", "what_changes": "the crystal", "about": "These values are gathered from the members' own records, and the series may have further members that aren't given here. A pair of members is compared in the methods that have both. The methods disagree on it if two put it in opposite orders, each by more than any stated margin, and it's otherwise too close to tell if one is within that margin. Signs are counted likewise. A percentage is null where the mean size is within the margin. Agreement between methods doesn't show that they're right.", "quantities": [{"quantity": "the change in the relaxed work of separation, in eV for each guest", "methods_and_checks": ["The work of separation is the energy to part the crystal at a cut, per unit area, and so is the sum of the two new faces' energies. The rigid one moves the two sides apart with no atom relaxed, and the traction is its slope with the opening. The relaxed work's change for each guest is the guest's energy on the new face less that in the crystal, which is the segregation energy in Rice and Wang's theory of embrittlement. A negative one weakens the crystal. The number of guests is fixed, as in a fast fracture, and every cell is neutral. r²SCAN relaxed a member in VASP 6.6.1 (a patched build), and any other functional is a single point on its structures, strained to its own lattice but for HSE06 and r²SCAN+rVV10. On the cases calculated so far, the main method missed its check against published measurements, most of them taken from abstracts or at second hand: against solutes' measured enthalpies of segregation to elements' surfaces, the sign was right in 63 of 69. The size was off by 85% (0.33 eV) at the median of 30, and typically 1.7 times the measured one, and the order was right in 87% of the pairs whose measurements differ by over 30%."], "members": [{"member": "Al", "note": "The parted crystal is nearly as low as the guests' form in the crystal, or lower. So that form is probably only metastable, and a crack with the guests on its faces, which wasn't searched, may lie lower.", "r2SCAN": -2.4, "PBEsol": -1.83, "RPBE": -1.99, "r2SCAN+rVV10": -2.32}, {"member": "Cu", "note": "The guests by themselves part the crystal by 1.4 Å, so the work is only what is left of it. A work under about 0.02 J/m², or a traction under about 0.5 GPa, is within its error of zero.", "r2SCAN": -3.01, "PBEsol": -3.08, "RPBE": -2.45, "r2SCAN+rVV10": -3.24}, {"member": "Rh", "r2SCAN": -2.42, "PBEsol": -2.48, "RPBE": -2.21, "r2SCAN+rVV10": -2.45}, {"member": "Ir", "r2SCAN": -3.62, "PBEsol": -3.52, "RPBE": -3.41, "r2SCAN+rVV10": -3.63}], "agreement": {"margin": 0.03, "all methods": {"on_each_member's_sign": {"agree": 4, "disagree": 0}, "on_each_pair's_order": {"agree": 5, "disagree": 0, "too_close_to_tell": 1}}, "PBEsol against r2SCAN": {"on_each_member's_sign": {"agree": 4, "disagree": 0}, "on_each_pair's_order": {"agree": 5, "disagree": 0, "too_close_to_tell": 1}, "mean_difference": 0.135, "mean_absolute_difference_as_percent_of_the_mean_size": 7.0, "mean_absolute_difference_in_changes_between_members_as_percent_of_their_mean_size": 48.9}, "RPBE against r2SCAN": {"on_each_member's_sign": {"agree": 4, "disagree": 0}, "on_each_pair's_order": {"agree": 5, "disagree": 0, "too_close_to_tell": 1}, "mean_difference": 0.347, "mean_absolute_difference_as_percent_of_the_mean_size": 12.1, "mean_absolute_difference_in_changes_between_members_as_percent_of_their_mean_size": 29.4}, "r2SCAN+rVV10 against r2SCAN": {"on_each_member's_sign": {"agree": 4, "disagree": 0}, "on_each_pair's_order": {"agree": 5, "disagree": 0, "too_close_to_tell": 1}, "mean_difference": -0.0475, "mean_absolute_difference_as_percent_of_the_mean_size": 3.1, "mean_absolute_difference_in_changes_between_members_as_percent_of_their_mean_size": 22.4}}}, {"quantity": "the change in the peak of the rigid traction, in per cent", "methods_and_checks": ["The work of separation is the energy to part the crystal at a cut, per unit area, and so is the sum of the two new faces' energies. The rigid one moves the two sides apart with no atom relaxed, and the traction is its slope with the opening. The relaxed work's change for each guest is the guest's energy on the new face less that in the crystal, which is the segregation energy in Rice and Wang's theory of embrittlement. A negative one weakens the crystal. The number of guests is fixed, as in a fast fracture, and every cell is neutral. r²SCAN relaxed a member in VASP 6.6.1 (a patched build), and any other functional is a single point on its structures, strained to its own lattice but for HSE06 and r²SCAN+rVV10. On the cases calculated so far, the main method missed its check against published measurements, most of them taken from abstracts or at second hand: against solutes' measured enthalpies of segregation to elements' surfaces, the sign was right in 63 of 69. The size was off by 85% (0.33 eV) at the median of 30, and typically 1.7 times the measured one, and the order was right in 87% of the pairs whose measurements differ by over 30%."], "members": [{"member": "Al", "note": "The parted crystal is nearly as low as the guests' form in the crystal, or lower. So that form is probably only metastable, and a crack with the guests on its faces, which wasn't searched, may lie lower.", "r2SCAN": -41.4, "PBEsol": -30.2, "RPBE": -35.4, "r2SCAN+rVV10": -39.1}, {"member": "Cu", "note": "The guests by themselves part the crystal by 1.4 Å, so the work is only what is left of it. A work under about 0.02 J/m², or a traction under about 0.5 GPa, is within its error of zero.", "r2SCAN": -71.2, "PBEsol": -69.7, "RPBE": -73.6, "r2SCAN+rVV10": -67.6}, {"member": "Rh", "r2SCAN": -25.8, "PBEsol": -24.7, "RPBE": -26.8, "r2SCAN+rVV10": -24.3}, {"member": "Ir", "r2SCAN": -29.1, "PBEsol": -27.5, "RPBE": -30.0, "r2SCAN+rVV10": -27.5}], "agreement": {"margin": 1.0, "all methods": {"on_each_member's_sign": {"agree": 4, "disagree": 0}, "on_each_pair's_order": {"agree": 6, "disagree": 0}}, "PBEsol against r2SCAN": {"on_each_member's_sign": {"agree": 4, "disagree": 0}, "on_each_pair's_order": {"agree": 6, "disagree": 0}, "mean_difference": 3.85, "mean_absolute_difference_as_percent_of_the_mean_size": 9.2, "mean_absolute_difference_in_changes_between_members_as_percent_of_their_mean_size": 20.5}, "RPBE against r2SCAN": {"on_each_member's_sign": {"agree": 4, "disagree": 0}, "on_each_pair's_order": {"agree": 6, "disagree": 0}, "mean_difference": 0.425, "mean_absolute_difference_as_percent_of_the_mean_size": 6.1, "mean_absolute_difference_in_changes_between_members_as_percent_of_their_mean_size": 17.0}, "r2SCAN+rVV10 against r2SCAN": {"on_each_member's_sign": {"agree": 4, "disagree": 0}, "on_each_pair's_order": {"agree": 6, "disagree": 0}, "mean_difference": 2.25, "mean_absolute_difference_as_percent_of_the_mean_size": 5.4, "mean_absolute_difference_in_changes_between_members_as_percent_of_their_mean_size": 4.7}}}]}